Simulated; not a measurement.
{"series": "Single impacts of Ar at 35 eV on monoclinic HfO₂(-111), along the normal, aimed at a point 0.1 Å from the highest atom", "what_changes": "the surface's ending or coverage, and with it the atoms at the aim", "about": "These values are gathered from the members' own records, and the series may have further members that aren't given here. A pair of members is compared in the methods that have both. The methods disagree on it if two put it in opposite orders, each by more than any stated margin, and it's otherwise too close to tell if one is within that margin. Signs are counted likewise. A percentage is null where the mean size is within the margin. Agreement between methods doesn't show that they're right.", "quantities": [{"quantity": "the share of its energy that the projectile takes away, in %", "methods_and_checks": ["Each value is from one trajectory of a neutral atom into a slab at rest, by Born–Oppenheimer dynamics in VASP in the functional that is named. It hasn't been checked against measurements. The periodic cells are small, which can change what leaves and the damage. Such cells were tested against much larger ones with Ar, on a learned potential. Where either cell lost an atom off its top, both lost as many in about 70%. The counts of broken bonds differed by 28% of their mean. Bonds are judged by distance."], "members": [{"member": "bare monoclinic HfO₂(-111)", "note": "In r²SCAN: The Ar is reflected, and keeps 0.66 eV (1.9% of its energy). Nothing else leaves within 295 fs. Once relaxed, atoms of the slab that have moved by over 1 Å: 3 O (the deepest began 2.5 Å beneath the host's top), of which 2 took a like atom's place. The furthest move is 2.77 Å. Bonds between its remaining atoms that are broken: 3 Hf–O. New ones: 4 Hf–O (2.05 to 2.50 Å).", "r²SCAN": 1.9}, {"member": "fluorinated monoclinic HfO₂(-111), with 18.3 F per nm²", "note": "In r²SCAN: The Ar is reflected, and keeps 0.22 eV (0.6% of its energy). Knocked off the top: F. Once relaxed, atoms of the slab that have moved by over 1 Å: 1 O and 6 F (the deepest began 1.7 Å beneath the host's top), of which 1 took a like atom's place. The furthest move is 2.60 Å. Bonds between its remaining atoms that are broken: 4 Hf–F and 3 Hf–O. New ones: 5 Hf–F and 1 Hf–O (2.09 to 2.36 Å). Its own record lists a doubt.", "r²SCAN": 0.6}]}, {"quantity": "the projectile's greatest depth beneath the top layer of Hf atoms, in Å", "methods_and_checks": ["Each value is from one trajectory of a neutral atom into a slab at rest, by Born–Oppenheimer dynamics in VASP in the functional that is named. It hasn't been checked against measurements. That layer's height is the one above which the slab at rest has about one such atom per 30 Å²."], "members": [{"member": "bare monoclinic HfO₂(-111)", "note": "Its highest Hf, which is bonded to 6 O, lies 0.3 Å above that layer, and its highest atom of any kind 1.2 Å.", "r²SCAN": -1.41}, {"member": "fluorinated monoclinic HfO₂(-111), with 18.3 F per nm²", "note": "Its highest Hf, which is bonded to 3 O and 5 F, lies 0.3 Å above that layer, and its highest atom of any kind 2.1 Å. Its own record lists a doubt.", "r²SCAN": -2.82}]}, {"quantity": "the greatest kinetic energy of any of the slab's atoms, in eV", "methods_and_checks": ["Each value is from one trajectory of a neutral atom into a slab at rest, by Born–Oppenheimer dynamics in VASP in the functional that is named. It hasn't been checked against measurements."], "members": [{"member": "bare monoclinic HfO₂(-111)", "r²SCAN": 12.77}, {"member": "fluorinated monoclinic HfO₂(-111), with 18.3 F per nm²", "note": "Its own record lists a doubt.", "r²SCAN": 19.51}]}, {"quantity": "the potential energy at the step with the greatest force on the projectile, in eV", "methods_and_checks": ["Single points in VASP on structures from one r²SCAN trajectory for each member, counted from the slab at rest and the projectile far away. All the methods share those structures, and what an impact leaves is partly chance, so their agreement doesn't make a jump between members a trend. No such energy has been checked against a measurement."], "members": [{"member": "bare monoclinic HfO₂(-111)", "r²SCAN": 14.86, "r²SCAN+rVV10": 14.71, "PBEsol": 14.09, "RPBE": 15.28}, {"member": "fluorinated monoclinic HfO₂(-111), with 18.3 F per nm²", "note": "Its own record lists a doubt.", "r²SCAN": 16.53, "r²SCAN+rVV10": 16.41, "PBEsol": 15.88, "RPBE": 16.96}], "agreement": {"margin": 0.2, "all methods": {"on_each_member's_sign": {"agree": 2, "disagree": 0}, "on_each_pair's_order": {"agree": 1, "disagree": 0}}, "r²SCAN+rVV10 against r²SCAN": {"on_each_member's_sign": {"agree": 2, "disagree": 0}, "on_each_pair's_order": {"agree": 1, "disagree": 0}, "mean_difference": -0.135, "mean_absolute_difference_as_percent_of_the_mean_size": 0.9, "mean_absolute_difference_in_changes_between_members_as_percent_of_their_mean_size": 1.8}, "PBEsol against r²SCAN": {"on_each_member's_sign": {"agree": 2, "disagree": 0}, "on_each_pair's_order": {"agree": 1, "disagree": 0}, "mean_difference": -0.71, "mean_absolute_difference_as_percent_of_the_mean_size": 4.5, "mean_absolute_difference_in_changes_between_members_as_percent_of_their_mean_size": 7.2}, "RPBE against r²SCAN": {"on_each_member's_sign": {"agree": 2, "disagree": 0}, "on_each_pair's_order": {"agree": 1, "disagree": 0}, "mean_difference": 0.425, "mean_absolute_difference_as_percent_of_the_mean_size": 2.7, "mean_absolute_difference_in_changes_between_members_as_percent_of_their_mean_size": 0.6}}}, {"quantity": "the lasting energy of the relaxed slab and of all that left it, in eV", "methods_and_checks": ["Single points in VASP on structures from one r²SCAN trajectory for each member, counted from the slab at rest and the projectile far away. All the methods share those structures, and what an impact leaves is partly chance, so their agreement doesn't make a jump between members a trend. No such energy has been checked against a measurement. The periodic cells are small, which can change what leaves and the damage. Such cells were tested against much larger ones with Ar, on a learned potential. Where either cell lost an atom off its top, both lost as many in about 70%. The counts of broken bonds differed by 28% of their mean. Bonds are judged by distance."], "members": [{"member": "bare monoclinic HfO₂(-111)", "r²SCAN": 1.44, "r²SCAN+rVV10": 1.45, "PBEsol": 1.3, "RPBE": 1.19}, {"member": "fluorinated monoclinic HfO₂(-111), with 18.3 F per nm²", "note": "Its own record lists a doubt.", "r²SCAN": 8.08, "r²SCAN+rVV10": 8.22, "PBEsol": 8.38, "RPBE": 7.43}], "agreement": {"margin": 0.3, "all methods": {"on_each_member's_sign": {"agree": 2, "disagree": 0}, "on_each_pair's_order": {"agree": 1, "disagree": 0}}, "r²SCAN+rVV10 against r²SCAN": {"on_each_member's_sign": {"agree": 2, "disagree": 0}, "on_each_pair's_order": {"agree": 1, "disagree": 0}, "mean_difference": 0.075, "mean_absolute_difference_as_percent_of_the_mean_size": 1.6, "mean_absolute_difference_in_changes_between_members_as_percent_of_their_mean_size": 2.0}, "PBEsol against r²SCAN": {"on_each_member's_sign": {"agree": 2, "disagree": 0}, "on_each_pair's_order": {"agree": 1, "disagree": 0}, "mean_difference": 0.08, "mean_absolute_difference_as_percent_of_the_mean_size": 4.6, "mean_absolute_difference_in_changes_between_members_as_percent_of_their_mean_size": 6.6}, "RPBE against r²SCAN": {"on_each_member's_sign": {"agree": 2, "disagree": 0}, "on_each_pair's_order": {"agree": 1, "disagree": 0}, "mean_difference": -0.45, "mean_absolute_difference_as_percent_of_the_mean_size": 9.5, "mean_absolute_difference_in_changes_between_members_as_percent_of_their_mean_size": 6.0}}}]}